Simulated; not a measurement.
{"material": "P-3m1 CaMg₂Sb₂(10-11) on P4₂/mnm MgF₂(101)", "family": "junctions of semiconductors and insulators", "design": {"substrate": "MgF2", "film": "CaMg2Sb2", "fit": 1}, "method": "One abrupt interface between two stoichiometric slabs in vacuum, at 0 K, with the film strained to the substrate. Indices are on the axes of each space group's standard setting. Each crystal was relaxed beforehand in r²SCAN+rVV10 in VASP. The learned potential PET-MAD ranked its faces and endings, and with D3 chose the arrangement, and but for magnetic metals and some other magnets set the film's thinning and inner displacements and each slab's far face, which DFT holds as they are. r²SCAN+rVV10 in our DFT code (PAW, 480 eV, dipole correction) relaxed up to 6 Å on each side of the interface, and the same atoms of each slab alone, for up to three pairs of endings. The values are those of the pair with the highest work of separation less the cost of its two cuts, which is the potential's less what the bare slabs gain in DFT. Band edges are those of the unstrained bulk crystals in HSE06, plus any spin–orbit shift from r²SCAN in VASP, lined up by the atoms' potentials in each slab's middle, and followed to the interface along any field there.", "check_against_measurements": {"summary": "The valence offsets were compared with published measurements on 103 pairs, whatever face was measured, and the conduction offsets on 40, many of them derived from measured gaps. They were 0.91 and 0.93 eV off (root mean square). Half of the valence offsets were within 0.38 eV, but 19 missed by over 1 eV, and the worst by 3.9 eV. Sorted afterwards, those with a face that is said to be made neutral by a partly filled plane, or with a warning of a field, did no better than predicting no change, and those with a gap of over 6 eV were about 1.2 eV off. The work and the dipole are unchecked. About a fifth of the library was added after this comparison: most of its magnets, ordered alloys and semimetals, every crystal of over 24 atoms, and those with Pr, Nd or a noble gas.", "properties": {"valence offset": {"bar": "missed, with a mean error in a change of 0.92 eV, against a bar of 0.35 and 1.76 for predicting no change", "least_change_taken_as_resolved": "0.95 eV"}, "conduction offset": {"bar": "missed, with a mean error in a change of 0.70 eV, against a bar of 0.35 and 1.42 for predicting no change", "least_change_taken_as_resolved": "0.95 eV"}}}, "warnings": ["Nothing tests how far the two crystals would react in time, or whether this interface could be grown. Other faces, endings or oxygen contents can give very different values."], "substrate": {"formula": "MgF2", "space_group": "P4_2/mnm", "lattice_lengths_A": [4.586, 4.586, 3.027], "face": "(101)", "cells_in_the_ending": 1, "outer_planes_before_relaxing": "F₂, Mg₂ at 0.8 Å, F₂ at 1.5 Å, F₂ at 2.5 Å", "on_the_relaxed_bare_face": "each element's outermost atom lies at a depth of 0.0 Å for F and 0.8 Å for Mg", "hse06_gap_eV": 9.63, "r2scan_rvv10_gap_without_spin_orbit_coupling_eV": 8.14, "spin_orbit_coupling_included": false, "bare_ionisation_energy_eV": 10.64, "bare_electron_affinity_eV": 1.01}, "film": {"formula": "CaMg2Sb2", "space_group": "P-3m1", "lattice_lengths_A": [4.652, 4.652, 7.538], "face": "(10-11)", "cells_in_the_ending": 1, "outer_planes_before_relaxing": "Mg, Sb at 0.7 Å, Ca at 1.1 Å, Sb at 1.4 Å", "on_the_relaxed_bare_face": "each element's outermost atom lies at a depth of 0.0 Å for Mg, 0.4 Å for Sb and 0.9 Å for Ca", "note": "The lattice lengths are the unstrained crystal's, and the bare levels the strained film's.", "hse06_gap_eV": 1.17, "r2scan_rvv10_gap_without_spin_orbit_coupling_eV": 1.15, "spin_orbit_coupling_included": true, "bare_ionisation_energy_eV": 3.67, "bare_electron_affinity_eV": 2.5}, "fit": "2 cells of CaMg₂Sb₂(10-11) on 3 of MgF₂(101), with [1-210] along [010], in 75.6 Å² and 214 atoms; the film is strained by −1.4% and −3.6% in the plane and +1.3% along its normal", "values": {"valence_offset_eV": 7.4, "conduction_offset_eV": -1.06, "work_of_separation_J_per_m2": 0.65, "shortest_distance_across_A": 2.03, "interface_dipole_eV": 0.43, "alignment": "straddling (type I), with the lower conduction edge in CaMg₂Sb₂ and the higher valence edge in CaMg₂Sb₂"}, "standard_errors": {}, "definitions": {"valence_offset_eV": "The film's valence edge less the substrate's.", "conduction_offset_eV": "The film's conduction edge less the substrate's.", "work_of_separation_J_per_m2": "The energy to part the interface into two relaxed slabs, with the film still strained.", "shortest_distance_across_A": "The shortest distance between an atom of the substrate and one of the film.", "interface_dipole_eV": "How far joining raises the film's levels against the substrate's, from where a common vacuum level puts them."}, "search": ["the learned potential PET-MAD, with D3's dispersion, relaxed 32 placings, and has a work of separation of 0.75 J/m² for this one", "MgF₂ ends, before relaxing and in one cell of its face, in F₂, Mg₂ at 0.8 Å, F₂ at 1.5 Å, F₂ at 2.5 Å", "CaMg₂Sb₂ ends, before relaxing and in one cell of its face, in Mg, Sb at 0.7 Å, Ca at 1.1 Å, Sb at 1.4 Å"], "other_endings": [], "bonding": "shortest distance across 2.03 Å (Mg–F, the film's atom first); contacts within 1.17 times their covalent radii and 0.7 Å of both atoms' shortest: Mg–F 5.3 per nm² at 2.03–2.13 Å, Ca–F 2.6 per nm² at 2.45 Å", "structure": {"cell_A": [[4.586, 0.0, 0.0], [0.0, 16.485, 0.0], [0.0, 0.0, 57.6]], "symbols": "F F Mg Mg F F F F Mg Mg F F F F Mg Mg F F F F Mg Mg F F F F Mg Mg F F F F Mg Mg F F F F Mg Mg F F F F Mg Mg F F F F Mg Mg F F F F Mg Mg F F F F Mg Mg F F F F Mg Mg F F F F Mg Mg F F F F Mg Mg F F F F Mg Mg F F F F Mg Mg F F F F Mg Mg F F F F Mg Mg F F F F Mg Mg F F F F Mg Mg F F F F Mg Mg F F F F Mg Mg F F F F Mg Mg F F F F Mg Mg F F Mg Sb Ca Sb Mg Mg Sb Ca Sb Mg Mg Sb Ca Sb Mg Mg Sb Ca Sb Mg Mg Sb Ca Sb Mg Mg Sb Ca Sb Mg Mg Sb Ca Sb Mg Mg Sb Ca Sb Mg Mg Sb Ca Sb Mg Mg Sb Ca Sb Mg Mg Sb Ca Sb Mg Mg Sb Ca Sb Mg Mg Sb Ca Sb Mg Mg Sb Ca Sb Mg", "substrate_atoms": 144, "positions_from_the_learned_potential_A": [[1.38, 5.0, 6.77], [0.91, 2.26, 6.77], [0.13, 0.72, 7.56], [2.16, 3.47, 7.56], [3.19, 1.84, 8.23], [3.69, 4.58, 8.23], [1.39, 3.35, 9.35], [0.9, 0.6, 9.35], [4.57, 4.5, 10.06], [2.31, 1.75, 10.06], [3.19, 0.16, 10.83], [3.69, 2.9, 10.83], [1.39, 1.68, 11.84], [0.9, 4.43, 11.84], [0.0, 2.84, 12.6], [2.29, 0.09, 12.6], [3.2, 4.0, 13.37], [3.68, 1.25, 13.37], [1.39, 0.01, 14.36], [0.9, 2.76, 14.36], [0.0, 1.17, 15.13], [2.29, 3.92, 15.13], [3.2, 2.33, 15.89], [3.68, 5.08, 15.89], [1.39, 3.84, 16.89], [0.9, 1.1, 16.89], [0.0, 5.0, 17.65], [2.29, 2.25, 17.65], [3.2, 0.66, 18.42], [3.68, 3.41, 18.42], [1.39, 2.18, 19.42], [0.9, 4.92, 19.42], [0.0, 3.33, 20.18], [2.29, 0.59, 20.18], [3.2, 4.48, 20.98], [3.69, 1.75, 21.0], [1.43, 0.53, 21.98], [0.92, 3.27, 21.99], [0.06, 1.69, 22.73], [2.31, 4.38, 22.75], [3.28, 2.82, 23.61], [3.75, 0.09, 23.45], [1.43, 4.31, 24.63], [1.08, 1.57, 24.58], [0.09, 16.42, 25.14], [2.49, 2.66, 25.44], [3.63, 1.16, 26.18], [3.66, 4.1, 26.08], [1.38, 10.5, 6.77], [0.91, 7.75, 6.77], [0.13, 6.22, 7.56], [2.16, 8.97, 7.56], [3.19, 7.33, 8.23], [3.69, 10.08, 8.23], [1.39, 8.84, 9.35], [0.9, 6.09, 9.35], [4.57, 9.99, 10.06], [2.31, 7.24, 10.06], [3.19, 5.65, 10.83], [3.69, 8.4, 10.83], [1.39, 7.18, 11.84], [0.9, 9.92, 11.84], [0.0, 8.34, 12.6], [2.29, 5.59, 12.6], [3.2, 9.49, 13.37], [3.68, 6.75, 13.37], [1.39, 5.51, 14.36], [0.9, 8.26, 14.36], [0.0, 6.67, 15.13], [2.29, 9.42, 15.13], [3.2, 7.83, 15.89], [3.68, 10.57, 15.89], [1.39, 9.34, 16.89], [0.9, 6.59, 16.89], [0.0, 10.5, 17.65], [2.29, 7.75, 17.65], [3.2, 6.16, 18.42], [3.68, 8.91, 18.42], [1.39, 7.67, 19.42], [0.9, 10.42, 19.42], [0.0, 8.83, 20.18], [2.29, 6.08, 20.18], [3.19, 9.99, 21.0], [3.67, 7.24, 20.93], [1.42, 6.02, 22.0], [0.87, 8.77, 21.98], [4.54, 7.16, 22.65], [2.24, 9.94, 22.73], [3.13, 8.33, 23.45], [3.72, 5.53, 23.41], [1.22, 9.81, 24.58], [0.72, 7.16, 24.47], [4.57, 5.51, 25.18], [2.2, 8.18, 25.14], [2.88, 6.48, 25.73], [3.26, 9.4, 26.18], [1.38, 15.99, 6.77], [0.91, 13.25, 6.77], [0.13, 11.71, 7.56], [2.16, 14.46, 7.56], [3.19, 12.83, 8.23], [3.69, 15.57, 8.23], [1.39, 14.34, 9.35], [0.9, 11.59, 9.35], [4.57, 15.49, 10.06], [2.31, 12.74, 10.06], [3.19, 11.15, 10.83], [3.69, 13.89, 10.83], [1.39, 12.67, 11.84], [0.9, 15.42, 11.84], [0.0, 13.83, 12.6], [2.29, 11.08, 12.6], [3.2, 14.99, 13.37], [3.68, 12.24, 13.37], [1.39, 11.0, 14.36], [0.9, 13.75, 14.36], [0.0, 12.16, 15.13], [2.29, 14.91, 15.13], [3.2, 13.32, 15.89], [3.68, 16.07, 15.89], [1.39, 14.83, 16.89], [0.9, 12.09, 16.89], [0.0, 15.99, 17.65], [2.29, 13.24, 17.65], [3.2, 11.66, 18.42], [3.68, 14.4, 18.42], [1.39, 13.17, 19.42], [0.9, 15.91, 19.42], [0.0, 14.32, 20.18], [2.29, 11.58, 20.18], [3.21, 15.49, 20.93], [3.68, 12.73, 20.98], [1.37, 11.51, 21.99], [0.88, 14.26, 22.0], [4.57, 12.62, 22.76], [2.34, 15.4, 22.65], [3.15, 13.77, 23.41], [3.59, 11.07, 23.61], [1.57, 15.41, 24.47], [0.86, 12.56, 24.63], [4.4, 10.91, 25.44], [2.31, 13.76, 25.18], [3.22, 12.34, 26.08], [4.01, 14.72, 25.73], [2.3, 7.13, 50.83], [0.01, 5.68, 50.41], [2.3, 3.51, 49.9], [0.01, 1.4, 49.77], [0.01, 8.25, 48.9], [0.01, 5.31, 47.55], [2.3, 3.86, 46.74], [0.0, 1.68, 46.45], [0.0, 7.77, 46.11], [2.3, 6.34, 45.33], [2.3, 3.45, 43.92], [0.0, 2.02, 43.14], [0.0, 8.1, 42.82], [2.3, 5.94, 42.51], [0.0, 4.51, 41.73], [0.0, 1.62, 40.32], [0.0, 8.43, 39.54], [2.3, 6.27, 39.22], [0.0, 4.11, 38.91], [2.3, 2.68, 38.13], [0.0, 8.03, 36.72], [2.3, 6.6, 35.94], [0.0, 4.44, 35.62], [2.3, 2.28, 35.31], [0.0, 0.85, 34.53], [2.3, 6.2, 33.12], [4.57, 4.76, 32.42], [2.23, 2.6, 31.97], [2.4, 8.68, 31.74], [0.12, 7.23, 30.95], [4.51, 4.33, 29.6], [2.1, 2.93, 28.73], [2.62, 9.06, 28.49], [0.35, 6.85, 28.18], [2.62, 5.39, 27.43], [0.01, 15.37, 50.83], [2.3, 13.92, 50.41], [0.01, 11.76, 49.9], [2.3, 9.64, 49.77], [2.3, 0.01, 48.9], [2.3, 13.55, 47.55], [0.0, 12.11, 46.74], [2.3, 9.92, 46.45], [2.3, 16.02, 46.11], [0.0, 14.59, 45.33], [0.0, 11.69, 43.92], [2.3, 10.26, 43.14], [2.3, 16.34, 42.82], [0.0, 14.18, 42.51], [2.3, 12.76, 41.73], [2.3, 9.86, 40.32], [2.3, 0.19, 39.54], [0.0, 14.51, 39.22], [2.3, 12.35, 38.91], [0.0, 10.92, 38.13], [2.3, 16.27, 36.72], [0.0, 14.84, 35.94], [2.3, 12.68, 35.62], [0.0, 10.52, 35.31], [2.3, 9.09, 34.53], [0.0, 14.44, 33.12], [2.32, 13.0, 32.42], [0.07, 10.85, 31.97], [4.49, 0.43, 31.74], [2.18, 15.48, 30.95], [2.38, 12.57, 29.6], [0.21, 11.17, 28.73], [4.27, 0.81, 28.49], [1.96, 15.09, 28.18], [4.27, 13.63, 27.43]], "relaxed_positions_A": [[1.38, 5.0, 6.77], [0.91, 2.26, 6.77], [0.13, 0.72, 7.56], [2.16, 3.47, 7.56], [3.19, 1.84, 8.23], [3.69, 4.58, 8.23], [1.39, 3.35, 9.35], [0.9, 0.6, 9.35], [4.57, 4.5, 10.06], [2.31, 1.75, 10.06], [3.19, 0.16, 10.83], [3.69, 2.9, 10.83], [1.39, 1.68, 11.84], [0.9, 4.43, 11.84], [0.0, 2.84, 12.6], [2.29, 0.09, 12.6], [3.2, 4.0, 13.37], [3.68, 1.25, 13.37], [1.39, 0.01, 14.36], [0.9, 2.76, 14.36], [0.0, 1.17, 15.13], [2.29, 3.92, 15.13], [3.2, 2.33, 15.89], [3.68, 5.08, 15.89], [1.39, 3.84, 16.89], [0.9, 1.1, 16.89], [0.0, 5.0, 17.65], [2.29, 2.25, 17.65], [3.2, 0.66, 18.42], [3.68, 3.41, 18.42], [1.39, 2.18, 19.42], [0.9, 4.92, 19.42], [0.0, 3.33, 20.18], [2.29, 0.59, 20.18], [3.18, 4.47, 20.95], [3.7, 1.74, 20.98], [1.43, 0.53, 21.96], [0.92, 3.26, 21.96], [0.07, 1.69, 22.76], [2.3, 4.37, 22.77], [3.28, 2.81, 23.6], [3.78, 0.07, 23.45], [1.42, 4.31, 24.59], [1.09, 1.56, 24.56], [0.12, 16.41, 25.17], [2.48, 2.65, 25.46], [3.65, 1.18, 26.16], [3.64, 4.1, 26.05], [1.38, 10.5, 6.77], [0.91, 7.75, 6.77], [0.13, 6.22, 7.56], [2.16, 8.97, 7.56], [3.19, 7.33, 8.23], [3.69, 10.08, 8.23], [1.39, 8.84, 9.35], [0.9, 6.09, 9.35], [4.57, 9.99, 10.06], [2.31, 7.24, 10.06], [3.19, 5.65, 10.83], [3.69, 8.4, 10.83], [1.39, 7.18, 11.84], [0.9, 9.92, 11.84], [0.0, 8.34, 12.6], [2.29, 5.59, 12.6], [3.2, 9.49, 13.37], [3.68, 6.75, 13.37], [1.39, 5.51, 14.36], [0.9, 8.26, 14.36], [0.0, 6.67, 15.13], [2.29, 9.42, 15.13], [3.2, 7.83, 15.89], [3.68, 10.57, 15.89], [1.39, 9.34, 16.89], [0.9, 6.59, 16.89], [0.0, 10.5, 17.65], [2.29, 7.75, 17.65], [3.2, 6.16, 18.42], [3.68, 8.91, 18.42], [1.39, 7.67, 19.42], [0.9, 10.42, 19.42], [0.0, 8.83, 20.18], [2.29, 6.08, 20.18], [3.18, 9.98, 20.98], [3.68, 7.24, 20.91], [1.41, 6.02, 21.98], [0.86, 8.77, 21.96], [4.53, 7.16, 22.66], [2.23, 9.94, 22.76], [3.1, 8.31, 23.45], [3.74, 5.51, 23.37], [1.2, 9.8, 24.55], [0.72, 7.16, 24.44], [4.57, 5.51, 25.16], [2.18, 8.17, 25.17], [2.88, 6.46, 25.67], [3.23, 9.42, 26.16], [1.38, 15.99, 6.77], [0.91, 13.25, 6.77], [0.13, 11.71, 7.56], [2.16, 14.46, 7.56], [3.19, 12.83, 8.23], [3.69, 15.57, 8.23], [1.39, 14.34, 9.35], [0.9, 11.59, 9.35], [4.57, 15.49, 10.06], [2.31, 12.74, 10.06], [3.19, 11.15, 10.83], [3.69, 13.89, 10.83], [1.39, 12.67, 11.84], [0.9, 15.42, 11.84], [0.0, 13.83, 12.6], [2.29, 11.08, 12.6], [3.2, 14.99, 13.37], [3.68, 12.24, 13.37], [1.39, 11.0, 14.36], [0.9, 13.75, 14.36], [0.0, 12.16, 15.13], [2.29, 14.91, 15.13], [3.2, 13.32, 15.89], [3.68, 16.07, 15.89], [1.39, 14.83, 16.89], [0.9, 12.09, 16.89], [0.0, 15.99, 17.65], [2.29, 13.24, 17.65], [3.2, 11.66, 18.42], [3.68, 14.4, 18.42], [1.39, 13.17, 19.42], [0.9, 15.91, 19.42], [0.0, 14.32, 20.18], [2.29, 11.58, 20.18], [3.2, 15.48, 20.91], [3.7, 12.71, 20.95], [1.37, 11.51, 21.96], [0.88, 14.26, 21.98], [4.58, 12.62, 22.77], [2.35, 15.4, 22.66], [3.14, 13.75, 23.37], [3.6, 11.06, 23.6], [1.57, 15.4, 24.45], [0.88, 12.55, 24.59], [4.4, 10.89, 25.46], [2.31, 13.75, 25.16], [3.24, 12.35, 26.05], [4.01, 14.7, 25.67], [2.3, 7.17, 50.84], [0.01, 5.72, 50.43], [2.3, 3.56, 49.92], [0.01, 1.44, 49.79], [0.01, 8.29, 48.92], [0.0, 5.35, 47.57], [2.3, 3.9, 46.75], [0.0, 1.72, 46.47], [0.0, 7.81, 46.13], [2.3, 6.39, 45.35], [2.29, 3.49, 43.94], [0.0, 2.06, 43.16], [0.0, 8.14, 42.84], [2.29, 5.98, 42.53], [0.0, 4.55, 41.75], [0.0, 1.66, 40.34], [0.0, 8.47, 39.56], [2.3, 6.31, 39.24], [0.0, 4.15, 38.93], [2.3, 2.72, 38.15], [0.0, 8.07, 36.74], [2.3, 6.64, 35.96], [0.0, 4.48, 35.64], [2.29, 2.32, 35.33], [0.0, 0.89, 34.55], [2.29, 6.24, 33.14], [4.56, 4.82, 32.38], [2.23, 2.65, 32.01], [2.39, 8.72, 31.73], [0.12, 7.29, 30.94], [4.51, 4.37, 29.58], [2.11, 2.97, 28.71], [2.59, 9.1, 28.51], [0.34, 6.89, 28.12], [2.62, 5.41, 27.39], [0.01, 15.41, 50.84], [2.3, 13.96, 50.43], [0.01, 11.8, 49.92], [2.3, 9.68, 49.79], [2.3, 0.05, 48.92], [2.3, 13.59, 47.57], [0.0, 12.15, 46.75], [2.3, 9.96, 46.47], [2.29, 16.06, 46.13], [0.0, 14.63, 45.35], [0.0, 11.73, 43.94], [2.3, 10.3, 43.16], [2.3, 16.38, 42.84], [0.0, 14.23, 42.53], [2.3, 12.8, 41.75], [2.29, 9.9, 40.34], [2.3, 0.23, 39.56], [0.0, 14.55, 39.24], [2.29, 12.39, 38.93], [0.0, 10.97, 38.15], [2.29, 16.31, 36.74], [0.0, 14.88, 35.96], [2.3, 12.72, 35.64], [0.0, 10.56, 35.33], [2.3, 9.13, 34.55], [0.0, 14.48, 33.14], [2.32, 13.06, 32.38], [0.07, 10.89, 32.01], [4.49, 0.48, 31.73], [2.17, 15.53, 30.94], [2.37, 12.61, 29.58], [0.19, 11.21, 28.71], [4.29, 0.86, 28.51], [1.95, 15.14, 28.12], [4.26, 13.65, 27.39]], "largest_force_eV_per_A": 0.074}, "run_times": ["structure search with the learned potential PET-MAD and D3 (214 atoms): 409 s on 16 vCPUs (AMD EPYC).", "r²SCAN+rVV10 potentials and edges of a bulk crystal in our DFT code, 2 runs (5 to 6 atoms): 3 to 6 s each on 16 vCPUs (AMD EPYC, Intel Xeon).", "HSE06 band edges of a bulk crystal in our DFT code, 2 runs (5 to 6 atoms): 5 to 7 s each on 16 vCPUs (AMD EPYC, Intel Xeon).", "r²SCAN+rVV10 relaxation of a slab in our DFT code, 3 runs (70 to 214 atoms): 82 to 1,469 s each on 16 vCPUs (AMD EPYC).", "r²SCAN+rVV10 single point of a slab in our DFT code, 3 runs (70 to 214 atoms): 62 to 369 s each on 16 vCPUs (AMD EPYC)."]}